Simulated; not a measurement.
{"subject": "A substitution in water: the Ge–F bond of Ge(OH)₃–F, attacked in water by F⁻, with 3 further water molecules", "context": "The molecule can be a dissolved product of etching. The etchant is met in ammonium fluoride and buffered HF. Clusters and etchants are crossed systematically, so this needn't be a workable etch, and one step's rate isn't a film's etch rate.", "cluster_smiles": "[OH][Ge:1]([OH])([OH])[F:2]", "etchant_smiles": "[F-:3]", "numbered_atoms": "1 is the centre, 2 leaves it, and 3 or an atom like it attacks. Protons on N, O, S and halogens are free to move, so the names are of the starting forms.", "total_charge": -1, "method": {"search": "A learned potential (OrbMol-v2), with a correction for the solvent that we fitted to DFT, searched at random for the complexes, intermediates and saddles, with protons passing directly or by way of the other molecules. It kept only paths on which the named etchant breaks the named bond, though a water may bind the centre too, and which leave the cluster's other bonds whole. So an attack by another of the molecules, on another bond or on a capping group may be faster. Most of that search ran on a quicker network that we taught to copy the potential, which then refined the lowest. All structures are closed shells, so no path by way of radicals, or of the solid's own electrons and holes, was searched.", "structures_and_vibrations": "B3LYP-D4 in PySCF, in a C-PCM continuum of water with SMD's radii (but at least 2 Å for metals), then converged the lowest candidates, followed each saddle downhill to both its ends by relaxations in short steps, and gave the vibrations, by differences of its forces. Its basis is def2-SVP on H to F, and def2-TZVP on heavier atoms without the main groups' f functions, with diffuse functions on N, chalcogens and halogens. Every structure, vibration and energy here is from DFT or beyond. ", "energies": "Final energies are single points by PySCF, in the def2-TZVPD basis with density fitting, in SMD's continuum of water at 25 °C, with SMD18's radii for Br and I and at least 2 Å for each metal. Elements past Kr have def2's scalar-relativistic core potentials, and there is no other relativity, no spin–orbit coupling and no counterpoise correction. The second continuum is C-PCM, with 1.2 times the van der Waals radii (1.32 Å for H, and at least 2.4 Å for metals) and no surface tensions. The values in a vacuum are on the same structures. There most ions with two or more negative charges don't bind their last electrons, which only the basis holds in. CCSD(T) is a composite estimate of its basis limit in a vacuum, with ωB97M-V's solvation energy added: Hartree–Fock in quadruple zeta, MP2's correlation extrapolated from triple and quadruple zeta (both by PySCF), and Psi4's DLPNO-CCSD(T) less its local MP2 in triple zeta, with its normal cut-offs, but for a tight one on pairs and looser ones on triples. The bases are jun-cc-pV(n+d)Z for H, B to F and Al to Cl, cc-pwCVnZ for the d block, and aug-cc-pwCVnZ less its highest diffuse shell for the heavier p block, with core potentials from Cu on. The d block's outer cores and the heavier p block's d shells are correlated, and other cores are frozen. On 14 small reactions of ours, the local approximation was 0.014 eV (0.6% of their mean size) from canonical CCSD(T) on average, and at most 0.04 eV (3%), and bound every complex a little too weakly.", "charges_and_bond_orders": "Charges, Wiberg's bond orders (both in intrinsic atomic orbitals) and frontier levels are ωB97M-V's in SMD. Atoms are numbered by their lines in that point's own structure, and angles are in degrees.", "free_energies": "A free energy adds to each method's energy the zero-point and thermal terms of a rigid rotor and harmonic oscillator, with Grimme's free-rotor entropy for soft modes, at 1 mol/L. Each state is the lowest arrangement that was found for it, with no symmetry number or entropy of conformers, so values are for one bond. Changes of conformer and of hydrogen bonds, the moves of protons away from an intermediate's centre or within the reactants' and products' complexes, and a metal's uptake of water are all taken to be fast.", "barriers_and_rates": "The barrier is the largest rise in free energy along the path, from the separate reactants, their complex, or any intermediate that is reached before that rise's top. B3LYP-D4, with estimated thermal terms, judges which minima off the path are so reached. But where such a minimum seemed deep enough to raise the barrier, and its way in lay within about 30 kJ/mol of that top, ωB97M-V at 25 °C settles it for all methods. Every method's barrier is along the path that is lowest by ωB97M-V, which needn't be its own lowest. Rates are Eyring's, with no tunnelling or recrossing. The continuum is that of pure water at 25 °C at every temperature, which is a rough stand-in for a hot or concentrated bath, and its own entropy is counted in the energy. Bringing molecules together costs a gas's entropy here, so a barrier from the separate reactants probably grows too fast with temperature, by roughly 15 kJ/mol in 100 K, and these rates give no reliable activation energy."}, "known_errors": "These calculations missed their check against measurements, in every method. On 31 measured rates of molecules in water, ωB97M-V's barriers are 13 kJ/mol (17%) off on average, which is over a hundredfold in rate. It orders 49 of 53 clearly different pairs of molecules' rates rightly, but its differences are about as far off as the measured ones are large. Against 19 etch rates of Si, Ge and their compounds, each taken as one site's barrier, it's 27 kJ/mol (30%) off, and orders only 16 of 21 clear pairs rightly, so it doesn't predict selectivities. Its 22 activation energies are 30 kJ/mol (51%) too low on average. No molecule tested an oxidation, fluoride's attack on Si, or any bond of Si or Ge but Si–O, and nothing tested HfO₂, ZrO₂, a low-k film or any III–V compound but AlN. In our own tests, three new searches in place of the one, with an earlier and less thorough way of following them up, moved 102 barriers by 4 kJ/mol (6%) on average, 13 of them by over 10, and by at most 26. Converging and vibrating the structures again in a triple-zeta basis on every atom moved 21 smaller cases' barriers by 1.2 kJ/mol (1.4%) on average, and by at most 4. The forces leave out the grid's response. Adding it, on a finer grid, moved 34 structures' free energies by 0.3 kJ/mol on average (0.4% of a typical barrier), and by at most 3.", "separate_reactants": {"about": "The zero of every level is the cluster alone at 1 mol/L, and the etchant together with its waters at 1 mol/L, each in the continuum.", "cluster": {"centre": "Ge2", "centre's_charge": 1.87, "centre's_neighbours": [{"atoms": "Ge2–F5", "group": "F, which leaves", "length_ang": 1.766, "bond_order": 0.61, "charge": -0.58, "hydrogen_bonds_accepted": 0}, {"atoms": "Ge2–O1", "group": "OH", "length_ang": 1.754, "bond_order": 0.82, "charge": -0.86, "hydrogen_bonds_accepted": 0, "angle_from_the_leaving_atom": 110}, {"atoms": "Ge2–O3", "group": "OH", "length_ang": 1.759, "bond_order": 0.81, "charge": -0.86, "hydrogen_bonds_accepted": 0, "angle_from_the_leaving_atom": 108}, {"atoms": "Ge2–O4", "group": "OH", "length_ang": 1.763, "bond_order": 0.8, "charge": -0.86, "hydrogen_bonds_accepted": 0, "angle_from_the_leaving_atom": 107}], "highest_filled_eV": -11.936, "lowest_empty_eV": 0.411}, "etchant_with_its_waters": {"molecules": "F⁻ + 3 H₂O", "highest_filled_eV": -11.043, "imaginary_modes_counted_as_real_per_cm": ["44i"]}}, "mechanism": "associative: the centre takes a new group, and the bond breaks afterwards", "lowest_path_found": [{"point": "the reactants' complex", "molecules": "GeH₃O₃F + F⁻ + 3 H₂O", "free_energy_at_25_C_kJ_per_mol": {"ωB97M-V": 9.2, "PBE0-D3(BJ)": 2.6, "r²SCAN-D4": -3.1, "LC-ωPBE-D3(BJ)": 12.3, "CCSD(T)": 11.1, "ωB97M-V in C-PCM": -4.4}, "energy_without_thermal_terms_by_ωB97M-V_kJ_per_mol": -65.6, "centre": "Ge2", "centre's_charge": 1.82, "centre's_neighbours": [{"atoms": "Ge2–F5", "group": "F, which leaves", "length_ang": 1.77, "bond_order": 0.6, "charge": -0.59, "hydrogen_bonds_accepted": 0}, {"atoms": "Ge2–O1", "group": "OH", "length_ang": 1.755, "bond_order": 0.83, "charge": -0.91, "hydrogen_bonds_accepted": 0, "angle_from_the_leaving_atom": 105}, {"atoms": "Ge2–O3", "group": "OH", "length_ang": 1.759, "bond_order": 0.81, "charge": -0.9, "hydrogen_bonds_accepted": 0, "angle_from_the_leaving_atom": 101}, {"atoms": "Ge2–O4", "group": "OH", "length_ang": 1.761, "bond_order": 0.81, "charge": -0.9, "hydrogen_bonds_accepted": 0, "angle_from_the_leaving_atom": 107}]}, {"point": "saddle 1", "what": "Between the two ends of its descents, Ge2–F6 forms.", "unstable_mode_per_cm": "105i", "that_mode_mostly_changes": ["Ge2–F6"], "free_energy_at_25_C_kJ_per_mol": {"ωB97M-V": 20.9, "PBE0-D3(BJ)": 19.9, "r²SCAN-D4": 10.6, "LC-ωPBE-D3(BJ)": 28.1, "CCSD(T)": 25.7, "ωB97M-V in C-PCM": 5.7}, "energy_without_thermal_terms_by_ωB97M-V_kJ_per_mol": -57.5, "centre": "Ge2", "centre's_charge": 1.81, "centre's_neighbours": [{"atoms": "Ge2–F5", "group": "F, which leaves", "length_ang": 1.781, "bond_order": 0.58, "charge": -0.6, "hydrogen_bonds_accepted": 0}, {"atoms": "Ge2–O1", "group": "OH", "length_ang": 1.773, "bond_order": 0.78, "charge": -0.88, "hydrogen_bonds_accepted": 0, "angle_from_the_leaving_atom": 99}, {"atoms": "Ge2–O3", "group": "OH", "length_ang": 1.759, "bond_order": 0.81, "charge": -0.9, "hydrogen_bonds_accepted": 0, "angle_from_the_leaving_atom": 104}, {"atoms": "Ge2–O4", "group": "OH", "length_ang": 1.762, "bond_order": 0.81, "charge": -0.89, "hydrogen_bonds_accepted": 0, "angle_from_the_leaving_atom": 99}, {"atoms": "Ge2–F6", "group": "F", "length_ang": 2.649, "bond_order": 0.1, "charge": -0.69, "hydrogen_bonds_accepted": 3, "angle_from_the_leaving_atom": 167}]}, {"point": "intermediate 1", "what": "an adduct", "molecules": "GeH₃O₃F₂⁻ + 3 H₂O", "free_energy_at_25_C_kJ_per_mol": {"ωB97M-V": -19.4, "PBE0-D3(BJ)": -13.4, "r²SCAN-D4": -25.1, "LC-ωPBE-D3(BJ)": -9.1, "CCSD(T)": -8.5, "ωB97M-V in C-PCM": -31.4}, "energy_without_thermal_terms_by_ωB97M-V_kJ_per_mol": -101.3, "centre": "Ge2", "centre's_charge": 1.8, "centre's_neighbours": [{"atoms": "Ge2–F5", "group": "F, which leaves", "length_ang": 1.854, "bond_order": 0.49, "charge": -0.65, "hydrogen_bonds_accepted": 0}, {"atoms": "Ge2–O1", "group": "OH", "length_ang": 1.796, "bond_order": 0.74, "charge": -0.88, "hydrogen_bonds_accepted": 0, "angle_from_the_leaving_atom": 89}, {"atoms": "Ge2–O3", "group": "OH", "length_ang": 1.805, "bond_order": 0.7, "charge": -0.85, "hydrogen_bonds_accepted": 1, "angle_from_the_leaving_atom": 91}, {"atoms": "Ge2–O4", "group": "OH", "length_ang": 1.807, "bond_order": 0.7, "charge": -0.85, "hydrogen_bonds_accepted": 1, "angle_from_the_leaving_atom": 91}, {"atoms": "Ge2–F6", "group": "F", "length_ang": 1.863, "bond_order": 0.47, "charge": -0.62, "hydrogen_bonds_accepted": 1, "angle_from_the_leaving_atom": 179}]}, {"point": "saddle 2", "what": "Between the two ends of its descents, Ge2–F5 breaks.", "unstable_mode_per_cm": "89i", "that_mode_mostly_changes": ["Ge2–F5"], "free_energy_at_25_C_kJ_per_mol": {"ωB97M-V": 17.6, "PBE0-D3(BJ)": 16.6, "r²SCAN-D4": 5.9, "LC-ωPBE-D3(BJ)": 25.3, "CCSD(T)": 22.2, "ωB97M-V in C-PCM": 2.5}, "energy_without_thermal_terms_by_ωB97M-V_kJ_per_mol": -59.4, "centre": "Ge2", "centre's_charge": 1.8, "centre's_neighbours": [{"atoms": "Ge2–F5", "group": "F, which leaves", "length_ang": 2.769, "bond_order": 0.09, "charge": -0.66, "hydrogen_bonds_accepted": 3}, {"atoms": "Ge2–O1", "group": "OH", "length_ang": 1.763, "bond_order": 0.81, "charge": -0.89, "hydrogen_bonds_accepted": 0, "angle_from_the_leaving_atom": 81}, {"atoms": "Ge2–O3", "group": "OH", "length_ang": 1.763, "bond_order": 0.81, "charge": -0.89, "hydrogen_bonds_accepted": 0, "angle_from_the_leaving_atom": 82}, {"atoms": "Ge2–O4", "group": "OH", "length_ang": 1.763, "bond_order": 0.81, "charge": -0.89, "hydrogen_bonds_accepted": 0, "angle_from_the_leaving_atom": 81}, {"atoms": "Ge2–F6", "group": "F", "length_ang": 1.78, "bond_order": 0.58, "charge": -0.61, "hydrogen_bonds_accepted": 0, "angle_from_the_leaving_atom": 180}]}, {"point": "the products' complex", "molecules": "GeH₃O₃F + F⁻ + 3 H₂O", "free_energy_at_25_C_kJ_per_mol": {"ωB97M-V": 10.2, "PBE0-D3(BJ)": 3.5, "r²SCAN-D4": -2.1, "LC-ωPBE-D3(BJ)": 13.2, "CCSD(T)": 11.9, "ωB97M-V in C-PCM": -3.8}, "energy_without_thermal_terms_by_ωB97M-V_kJ_per_mol": -65.3, "centre": "Ge2", "centre's_charge": 1.82, "centre's_neighbours": [{"atoms": "Ge2–F5", "group": "F, which leaves", "length_ang": 3.584, "bond_order": 0, "charge": -0.69, "hydrogen_bonds_accepted": 3}, {"atoms": "Ge2–O1", "group": "OH", "length_ang": 1.76, "bond_order": 0.81, "charge": -0.9, "hydrogen_bonds_accepted": 0}, {"atoms": "Ge2–O3", "group": "OH", "length_ang": 1.76, "bond_order": 0.81, "charge": -0.9, "hydrogen_bonds_accepted": 0}, {"atoms": "Ge2–O4", "group": "OH", "length_ang": 1.755, "bond_order": 0.83, "charge": -0.91, "hydrogen_bonds_accepted": 0}, {"atoms": "Ge2–F6", "group": "F", "length_ang": 1.771, "bond_order": 0.6, "charge": -0.59, "hydrogen_bonds_accepted": 0}]}], "barrier": {"at_25_C_kJ_per_mol": {"ωB97M-V": 37.0, "PBE0-D3(BJ)": 30.0, "r²SCAN-D4": 31.0, "LC-ωPBE-D3(BJ)": 34.4, "CCSD(T)": 30.7, "ωB97M-V in C-PCM": 33.9}, "range_over_the_methods_kJ_per_mol": 7.0, "that_range_as_percent_of_ωB97M-V's_barrier": 19, "by_ωB97M-V_it_runs": "from intermediate 1 to saddle 2", "its_parts_by_ωB97M-V_kJ_per_mol": {"energy_in_a_vacuum": 44.6, "the_continuum": -2.8, "zero_point_energy": -4.3, "thermal_enthalpy": -1.9, "minus_T_times_entropy": 1.3}, "the_same_rise_by_the_structures'_B3LYP-D4_kJ_per_mol": 26.2}, "rates": [{"celsius": 25, "barrier_by_ωB97M-V_kJ_per_mol": 37.0, "log10_of_the_rate_per_second_with_1_mol_per_L_of_etchant": {"ωB97M-V": 6.3, "PBE0-D3(BJ)": 7.5, "r²SCAN-D4": 7.4, "LC-ωPBE-D3(BJ)": 6.8, "CCSD(T)": 7.4, "ωB97M-V in C-PCM": 6.9}}, {"celsius": 80, "barrier_by_ωB97M-V_kJ_per_mol": 37.3, "log10_of_the_rate_per_second_with_1_mol_per_L_of_etchant": {"ωB97M-V": 7.3, "PBE0-D3(BJ)": 8.1, "r²SCAN-D4": 8.2, "LC-ωPBE-D3(BJ)": 6.9, "CCSD(T)": 7.2, "ωB97M-V in C-PCM": 7.8}}], "starts_in_the_search": 10085, "series": ["Ge(OH)₃ bound to a bridge or a halogen, in which what changes is the group that leaves", "Ge(OH)₃–F with each etchant"], "structures_ang": {"the separate cluster": ["O -1.781 -0.289 -0.417", "Ge -0.062 -0.138 -0.096", "O 0.201 -1.161 1.311", "O 0.400 1.558 0.034", "F 0.855 -0.821 -1.442", "H -2.091 0.292 -1.131", "H 1.116 -1.128 1.640", "H 1.362 1.688 0.101"], "the reactants' complex": ["O 1.514 0.499 1.099", "Ge 1.686 -0.478 -0.349", "O 1.474 -2.210 -0.121", "O 0.802 0.095 -1.760", "F 3.409 -0.394 -0.743", "F -0.671 1.769 1.133", "O -0.988 -2.635 0.841", "O -2.181 -0.230 0.436", "O -0.277 2.510 -1.312", "H 0.640 1.015 1.130", "H 0.568 -2.411 0.252", "H 0.448 1.023 -1.642", "H -0.981 -2.791 1.798", "H -1.431 -1.752 0.725", "H -2.306 -0.125 -0.519", "H -1.616 0.548 0.707", "H 0.363 3.237 -1.330", "H -0.452 2.332 -0.344"], "saddle 1": ["O -1.192 1.504 0.971", "Ge -0.116 1.707 -0.424", "O -0.222 0.541 -1.738", "O 1.522 2.306 -0.175", "F -0.840 3.185 -1.104", "F 0.614 -0.356 1.069", "O -2.130 -1.321 -1.413", "O -0.707 -2.502 0.560", "O 3.069 0.281 0.797", "H -0.814 0.727 1.437", "H -0.965 -0.117 -1.618", "H 2.158 1.607 0.130", "H -1.710 -1.812 -0.658", "H -2.945 -0.943 -1.049", "H -0.172 -1.689 0.802", "H -1.189 -2.742 1.365", "H 2.165 -0.120 0.951", "H 3.473 -0.254 0.097"], "intermediate 1": ["O -1.456 -2.329 -1.796", "Ge -1.041 -1.130 -0.525", "O 0.098 -1.566 0.807", "O -1.714 0.545 -0.595", "F -2.492 -1.713 0.470", "F 0.413 -0.529 -1.522", "O 2.832 0.461 -0.626", "O -0.239 2.520 0.649", "O 1.466 0.658 1.851", "H -0.822 -2.262 -2.528", "H -0.400 -1.983 1.529", "H -2.583 0.563 -0.162", "H 2.027 0.097 -1.046", "H 2.537 0.593 0.301", "H -0.762 1.844 0.153", "H 0.249 3.005 -0.033", "H 0.893 1.382 1.508", "H 0.994 -0.156 1.565"], "saddle 2": ["O 1.581 -0.816 1.294", "Ge 1.738 -0.001 -0.261", "O 1.320 -0.908 -1.714", "O 1.512 1.747 -0.299", "F -1.018 0.077 -0.008", "F 3.510 -0.054 -0.419", "O -0.914 -1.868 1.649", "O -1.260 -0.466 -2.494", "O -0.843 2.478 0.861", "H -1.300 -1.616 2.501", "H 0.394 -0.773 -2.046", "H 0.690 2.068 0.157", "H 0.695 -1.231 1.463", "H -1.137 -1.123 1.024", "H -1.753 -1.290 -2.619", "H -1.350 -0.246 -1.525", "H -1.069 1.540 0.609", "H -0.796 2.481 1.829"], "the products' complex": ["O -0.796 1.777 -0.207", "Ge -1.415 0.585 0.931", "O -2.624 -0.448 0.177", "O -0.208 -0.252 1.891", "F 2.051 -0.309 0.756", "F -2.398 1.461 2.115", "O 1.170 -1.190 -1.524", "O 1.829 2.191 0.141", "O -1.349 -2.196 -1.404", "H 1.172 -0.422 -2.114", "H -2.188 -1.124 -0.418", "H 0.705 -0.284 1.448", "H 0.167 2.000 -0.050", "H 1.525 -0.851 -0.655", "H 2.015 1.247 0.414", "H 2.044 2.731 0.916", "H -0.417 -1.849 -1.434", "H -1.281 -3.067 -0.985"]}, "run_times": ["search by a learned potential (OrbMol-v2) plus a model of solvation, 2 runs (10 to 18 atoms): 170 to 1,010 s each on 16 vCPUs (AMD EPYC, Intel Xeon).", "convergence of saddles, with the descents to their ends, by B3LYP-D4 in C-PCM water, in PySCF, 2 runs (18 atoms): 362 to 372 s each on 8 vCPUs (AMD EPYC, Intel Xeon).", "relaxation of the lowest candidates by B3LYP-D4 in C-PCM water, in PySCF, 3 runs (18 atoms): 255 to 272 s each on 8 vCPUs (AMD EPYC).", "vibrations by B3LYP-D4 in C-PCM water, in PySCF, 5 runs (18 atoms): 230 to 396 s each on 16 vCPUs (AMD EPYC).", "search by a learned potential (OrbMol-v2) plus a model of solvation, 2 runs (2 to 8 atoms): 11 to 182 s each on 4 vCPUs (AMD EPYC).", "relaxation of the lowest candidates by B3LYP-D4 in C-PCM water, in PySCF, 3 runs (2 to 10 atoms): 12 to 149 s each on 4 vCPUs (AMD EPYC, Intel Xeon).", "vibrations by B3LYP-D4 in C-PCM water, in PySCF, 3 runs (2 to 10 atoms): 7 to 103 s each on 4 vCPUs (AMD EPYC, Intel Xeon).", "def2-TZVPD single points in PySCF, in four functionals in SMD water, and in ωB97M-V also in C-PCM and a vacuum, 8 runs (2 to 18 atoms): 11 to 475 s each on 4 vCPUs (AMD EPYC, Intel Xeon)."]}